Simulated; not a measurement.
{"formula": "Ru3AlGe2", "space_group": "Cmmm", "property": "plasma frequency and Fermi velocity", "method": {"name": "r²SCAN", "program": "The DFT code and BoltzTraP2 26.3.1", "known_error": "In our tests on 28 metals, its plasma frequencies missed the measured ones by 13% in the median and were mostly too high, most of all in the magnets Fe and FeSn, at 1.7 and 2.6 times the measured."}, "notes": ["BoltzTraP2 interpolated the bands from 2926 irreducible k-points. The sums over the Fermi surface are at 300 K, without spin–orbit coupling. The plasma frequency is Drude's, unscreened. All electrons are taken to have one mean free path λ, which isn't calculated. Correlations that make electrons heavier are left out."], "caution": "The crystal's structure or ground state is in some doubt; see the notes after the results.", "values": {"plasma_frequency_eV": 5.82, "rms_fermi_velocity_1e5_m_per_s": 8.51, "resistivity_times_mean_free_path_1e-16_ohm_m2": 13.0, "lowest_plasma_frequency_eV": 5.01, "highest_plasma_frequency_eV": 6.28, "resistivity_times_mean_free_path_along_best_axis_1e-16_ohm_m2": 11.5, "resistivity_times_mean_free_path_along_worst_axis_1e-16_ohm_m2": 16.7}, "structure": {"cell": {"a": 4.212, "b": 12.751, "c": 2.995}, "sites": [["Ru", "2a", 0, 0, 0], ["Ru", "4i", 0, 0.3301, 0], ["Al", "2c", 0.5, 0, 0.5], ["Ge", "4j", 0, 0.1619, 0.5]], "relaxed_in": "r²SCAN", "starting_structure": "a guess, made by putting other elements into another crystal's structure, and relaxing or resizing it with learned potentials"}, "ground_state": {"method": "r²SCAN", "program": "dft", "energy_above_hull_meV_per_atom": 9, "magnetic_order": "none"}, "notes_on_the_results": {"notes": ["The plasma frequency is 6.28 eV along a, 6.09 along c and 5.01 along b, with a root mean square of 5.82. On their own k-mesh, these sums have 0.24 states per eV and atom at the Fermi level.", "The resistivity times λ is 11.5 × 10⁻¹⁶ Ω m² along a, 12.0 along c and 16.7 along b, with a harmonic mean of 13.0.", "The remaining notes are on the crystal's structure and ground state.", "Learned potentials relaxed some other structures of this formula and put them higher, and DFT didn't calculate them, so one may still be lower."]}, "run_times": {"this_property": ["r²SCAN single point with band energies, 4 runs (6 atoms, 560 k-points): from 16 s (bands at 161 k-points) to 20 s (bands at 320 k-points) on 4 vCPUs (Intel Xeon), summing to 70 s.", "r²SCAN single point with band energies, 4 runs (6 atoms, 560 k-points): from 6 s (bands at 432 k-points) to 22 s (bands at 1,463 k-points) on 16 vCPUs, summing to 42 s.", "BoltzTraP2, band interpolation and Boltzmann transport, 4 runs (6 atoms, 6 bands): from 15 s (161 irreducible k-points) to 72 s (2,926 irreducible k-points) on 4 vCPUs (AMD EPYC), summing to 2.0 min.", "Together these used 24 vCPU-minutes."]}}